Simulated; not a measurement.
{"material": "amorphous Ge₂₁Si₉S₇₀", "family": "chalcogenide glasses", "design": {"Ge": 21, "As": 0, "Sb": 0, "Si": 9, "Ga": 0, "chalcogens": {"S": 100}}, "nominal_atomic_percent": {"Ge": 21, "Si": 9, "S": 70.0}, "method": "One small cell of this glass, which a learned potential quenched from the melt. r²SCAN-D3 in the DFT code relaxed the atoms without spin, in a cell whose volume the potential had set, and HSE06 was run on the result. A gap lies between a cell's highest filled and lowest empty levels at Γ. The gap without tail states leaves about four orbitals per hundred atoms out of each band. The formation energy is from the elements' crystals, with no correction. The quench is many orders of magnitude faster than any real melt's, and the glass has no hydrogen or pores, so a deposited film may be denser or lighter. This composition may crystallise or unmix when it is really melted. In tests r²SCAN-D3 lowered the potential's resting cells by 20 to 75 meV/atom, so the potential's structures are approximate.", "check_against_measurements": "None of these values has been checked against measurements.", "atoms_in_the_cell": {"Ge": 17, "S": 56, "Si": 7}, "shows_crystalline_order": false, "formation_energy_ev_per_atom": -0.335, "r2scan_gap_ev": 2.017, "r2scan_gap_without_tail_states_ev": 2.658, "hse06_gap_ev": 2.796, "hse06_gap_without_tail_states_ev": 3.418, "relaxation": {"converged": true, "steps": 15, "energy_change_ev": -1.071, "largest_force_left_ev_per_angstrom": 0.043}, "structure_from_the_learned_potential": {"cubic_cell_side_angstrom": 13.661, "positions_angstrom": {"Ge": [[3.34, 9.129, 10.395], [4.72, 13.116, 3.385], [9.059, 2.775, 11.449], [1.067, 11.298, 1.575], [2.043, 0.907, 1.956], [11.794, 5.312, 3.717], [0.957, 3.714, 7.906], [3.631, 2.346, 9.347], [8.276, 12.753, 4.868], [10.747, 5.476, 12.238], [11.489, 11.129, 0.549], [4.699, 4.256, 4.082], [4.595, 12.77, 9.119], [13.217, 2.026, 3.176], [11.944, 2.987, 6.637], [6.484, 1.974, 9.372], [10.19, 0.395, 13.593]], "S": [[5.886, 5.527, 10.338], [4.885, 0.621, 5.406], [4.473, 11.07, 7.622], [2.469, 10.644, 7.605], [5.563, 9.022, 10.193], [10.245, 5.603, 0.776], [0.201, 1.761, 7.207], [5.036, 2.069, 11.083], [2.293, 10.689, 3.348], [9.532, 12.142, 0.855], [9.719, 5.099, 4.496], [8.802, 8.465, 4.068], [12.295, 0.284, 12.778], [2.844, 0.402, 8.584], [3.177, 7.38, 11.784], [12.143, 7.357, 4.557], [8.358, 0.989, 5.999], [1.291, 9.38, 0.466], [11.273, 8.915, 0.358], [12.464, 11.917, 12.349], [4.006, 4.741, 2.012], [6.699, 13.474, 8.827], [8.461, 3.015, 9.324], [10.19, 11.718, 4.494], [4.934, 6.392, 4.686], [6.557, 7.136, 13.055], [12.689, 11.719, 2.332], [7.24, 11.073, 5.869], [0.665, 2.577, 1.329], [4.182, 1.395, 2.145], [9.21, 6.313, 10.855], [6.78, 3.414, 4.16], [5.182, 3.044, 7.902], [11.198, 3.364, 11.689], [2.437, 4.735, 6.52], [13.299, 3.857, 4.572], [4.33, 12.172, 11.292], [11.793, 8.629, 12.036], [1.992, 12.943, 0.411], [1.766, 7.187, 3.266], [10.214, 2.114, 1.395], [7.731, 3.859, 12.908], [9.664, 7.403, 7.163], [12.131, 5.205, 1.505], [1.956, 3.696, 9.906], [3.041, 3.256, 5.246], [11.093, 1.263, 3.057], [2.245, 8.794, 8.47], [12.695, 4.797, 7.912], [8.734, 0.631, 11.914], [4.431, 8.314, 1.737], [2.597, 11.075, 11.232], [12.578, 6.748, 11.91], [0.998, 0.469, 3.897], [7.226, 13.648, 3.067], [10.146, 9.432, 7.169]], "Si": [[9.104, 10.102, 5.405], [6.702, 1.387, 4.713], [2.436, 8.894, 2.192], [3.802, 6.663, 2.909], [5.261, 7.275, 11.369], [10.094, 7.106, 5.098], [7.426, 5.637, 11.804]]}}, "structure_relaxed_by_dft": {"cubic_cell_side_angstrom": 13.661, "positions_angstrom": {"Ge": [[3.307, 9.041, 10.851], [4.866, 13.165, 3.04], [9.136, 2.657, 11.249], [1.214, 11.357, 1.916], [2.142, 1.073, 1.944], [11.837, 5.389, 3.227], [0.93, 3.912, 7.921], [3.478, 2.326, 9.486], [8.151, 12.616, 4.704], [10.813, 5.53, 11.862], [11.777, 11.04, 0.535], [4.812, 4.34, 4.474], [4.329, 12.718, 9.268], [13.301, 2.252, 2.935], [11.871, 3.481, 6.77], [6.285, 1.881, 9.382], [10.49, 0.327, 13.446]], "S": [[5.849, 5.607, 10.315], [4.83, 0.326, 5.297], [4.181, 11.06, 7.734], [2.268, 10.349, 7.95], [5.529, 9.097, 10.764], [10.344, 5.72, 0.383], [0.008, 2.061, 7.179], [4.945, 2.091, 11.168], [2.271, 10.917, 3.836], [9.796, 12.081, 0.676], [9.685, 4.982, 3.654], [8.54, 8.32, 3.448], [12.662, 0.131, 12.922], [2.577, 0.381, 8.87], [3.194, 7.186, 12.12], [11.907, 7.408, 4.152], [8.285, 0.676, 6.085], [1.639, 9.405, 0.953], [11.415, 8.851, 0.449], [12.7, 11.816, 12.319], [4.471, 5.081, 2.389], [6.442, 13.361, 8.932], [8.284, 2.848, 9.201], [10.02, 11.5, 4.424], [5.133, 6.384, 5.331], [6.635, 6.799, 13.247], [12.753, 11.676, 2.419], [6.872, 10.869, 5.18], [0.786, 2.652, 1.083], [4.237, 1.653, 2.118], [9.091, 6.242, 10.672], [6.812, 3.388, 4.773], [4.978, 2.928, 7.927], [11.246, 3.402, 11.286], [2.29, 4.939, 6.452], [13.309, 4.101, 4.267], [4.285, 12.136, 11.436], [11.318, 8.628, 12.027], [2.198, 12.894, 0.669], [2.091, 7.345, 3.806], [10.293, 2.103, 1.162], [7.785, 3.645, 12.722], [9.256, 6.983, 6.511], [12.27, 5.252, 1.054], [1.886, 3.772, 9.957], [2.942, 3.369, 5.247], [11.196, 1.407, 2.859], [2.373, 8.513, 8.873], [12.824, 5.224, 7.963], [9.096, 0.502, 11.715], [4.774, 8.678, 2.533], [2.564, 11.047, 11.543], [12.472, 7.035, 11.495], [1.006, 0.76, 3.87], [7.295, 0.268, 3.021], [9.74, 9.01, 6.621]], "Si": [[8.735, 9.841, 4.909], [6.613, 1.295, 4.88], [2.687, 9.096, 2.784], [4.166, 6.879, 3.495], [5.271, 7.181, 11.645], [9.841, 6.946, 4.464], [7.408, 5.497, 11.745]]}}, "run_times": ["a learned potential's quench at 0.5 K/ps in LAMMPS, 4 melts to a run, 4 runs (400 atoms): 5,464 to 5,996 s each on 4 vCPUs (AMD EPYC).", "a learned potential's quench of 6 small cells in LAMMPS (80 atoms): 518 s on 4 vCPUs (AMD EPYC).", "r²SCAN-D3 relaxation, 6 runs (80 to 82 atoms): 58 to 284 s each on 16 vCPUs (AMD EPYC, Intel Xeon).", "r²SCAN-D3 single point, 6 runs (80 to 82 atoms): 7 to 21 s each on 16 vCPUs (AMD EPYC, Intel Xeon).", "HSE06 single point, 6 runs (80 to 82 atoms): 23 to 30 s each on 16 vCPUs (AMD EPYC, Intel Xeon)."]}